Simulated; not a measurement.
{"formula": "FrSiH3", "space_group": "Pnma", "property": "effective masses", "method": {"name": "r²SCAN without spin–orbit coupling or phonons, as the bare bands' conductivity masses, averaged over each edge's carriers at 300 K", "program": "The DFT code and BoltzTraP2 26.3.1", "known_error": "In our tests against HSE06 with spin–orbit coupling, r²SCAN's mean masses were 8% off for the electrons of 12 semiconductors and 13% off for the holes of nine, which were mostly too light."}, "notes": ["A carrier's mass is the harmonic mean over directions.", "The distance to the next band is the least at one k-point, among the states within 0.1 eV of the edge.", "The remaining notes are on the crystal's structure and ground state.", "Nearly all the compounds of Fr from which the hull is built are copies of like elements' compounds, so a missing competing phase is likelier than usual.", "The gap in r²SCAN is typically 20 to 30% too narrow, by our tests."], "structure": {"cell": {"a": 9.749, "b": 6.081, "c": 7.534}, "sites": [["Fr", "4c", 0.1972, 0.25, 0.1621], ["Si", "4c", 0.04, 0.25, 0.6608], ["H", "4c", 0.3842, 0.25, 0.8096], ["H", "8d", 0.0653, 0.0663, 0.7977]], "relaxed_in": "r²SCAN", "starting_structure": "a guess, made by putting other elements into another crystal's structure, with its cell estimated from like compounds, by learned potentials and a fit to DFT's volumes"}, "values": {"electron_mass_mₑ": 0.65, "electron_masses_by_direction_mₑ": {"along c": 0.63, "along b": 0.64, "along a": 0.68}, "electron_density_of_states_mass_mₑ": 0.91, "effective_density_of_conduction_states_at_300_K_per_cm3": 2.2e+19, "conduction_bottom_at": "Γ", "distance_to_the_next_conduction_band_eV": 0.0, "hole_mass_mₑ": 1.1, "hole_masses_by_direction_mₑ": {"along c": 0.99, "along b": 1.1, "along a": 1.1}, "hole_density_of_states_mass_mₑ": 1.0, "effective_density_of_valence_states_at_300_K_per_cm3": 2.6e+19, "valence_top_at": "Γ", "distance_to_the_next_valence_band_eV": 0.22}, "ground_state": {"method": "r²SCAN", "program": "dft", "energy_above_hull_meV_per_atom": 19, "magnetic_order": "none"}, "run_times": {"this_property": ["r²SCAN single point with band energies, 6 runs (20 atoms, 24 k-points): from 6 s (bands at 30 k-points) to 43 s (bands at 320 k-points) on 16 vCPUs, summing to 2.4 min.", "BoltzTraP2, band interpolation and Boltzmann transport (20 atoms, 5 bands, 348 irreducible k-points): 6 s on 4 vCPUs (Intel Xeon).", "Together these used 38 vCPU-minutes."]}}